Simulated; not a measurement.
{"formula": "Sc2WRu3", "space_group": "P-3m1", "property": "plasma frequency and Fermi velocity", "method": {"name": "r²SCAN", "program": "The DFT code and BoltzTraP2 26.3.1", "known_error": "In our tests on 28 metals, its plasma frequencies missed the measured ones by 13% in the median and were mostly too high, most of all in the magnets Fe and FeSn, at 1.7 and 2.6 times the measured."}, "notes": ["BoltzTraP2 interpolated the bands from 606 irreducible k-points. The sums over the Fermi surface are at 300 K, without spin–orbit coupling. The plasma frequency is Drude's, unscreened. All electrons are taken to have one mean free path λ, which isn't calculated. Correlations that make electrons heavier are left out."], "caution": "The crystal's structure or ground state is in some doubt; see the notes after the results.", "values": {"plasma_frequency_eV": 3.95, "rms_fermi_velocity_1e5_m_per_s": 6.57, "resistivity_times_mean_free_path_1e-16_ohm_m2": 21.0, "lowest_plasma_frequency_eV": 3.87, "highest_plasma_frequency_eV": 4.11, "resistivity_times_mean_free_path_along_best_axis_1e-16_ohm_m2": 19.7, "resistivity_times_mean_free_path_along_worst_axis_1e-16_ohm_m2": 21.7}, "structure": {"cell": {"a": 4.452, "c": 5.465}, "sites": [["Sc", "2d", "1/3", "2/3", 0.3371], ["W", "1a", 0, 0, 0], ["Ru", "1b", 0, 0, 0.5], ["Ru", "2d", "1/3", "2/3", 0.848]], "relaxed_in": "r²SCAN", "starting_structure": "a guess, made by putting other elements into another crystal's structure, and relaxing or resizing it with learned potentials"}, "ground_state": {"method": "r²SCAN", "program": "dft", "energy_above_hull_meV_per_atom": 6, "magnetic_order": "none"}, "notes_on_the_results": {"notes": ["The plasma frequency is 3.87 eV in the ab plane and 4.11 along c, with a root mean square of 3.95. On their own k-mesh, these sums have 0.22 states per eV and atom at the Fermi level.", "The resistivity times λ is 21.7 × 10⁻¹⁶ Ω m² in the ab plane and 19.7 along c, with a harmonic mean of 21.0.", "The remaining notes are on the crystal's structure and ground state.", "Learned potentials relaxed some other structures of this formula and put them higher, and DFT didn't calculate them, so one may still be lower."]}, "run_times": {"this_property": ["r²SCAN single point with band energies, 4 runs (6 atoms, 525 k-points): from 9 s (bands at 101 k-points) to 21 s (bands at 320 k-points) on 4 vCPUs (AMD EPYC), summing to 59 s.", "r²SCAN single point with band energies (6 atoms, 525 k-points, bands at 606 k-points): 7 s on 16 vCPUs (AMD EPYC).", "BoltzTraP2, band interpolation and Boltzmann transport, 3 runs (6 atoms, 4 bands): from 7 s (101 irreducible k-points) to 9 s (606 irreducible k-points) on 4 vCPUs (AMD EPYC), summing to 25 s.", "Together these used 7.5 vCPU-minutes."]}}